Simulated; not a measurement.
{"property": "how strain changes a point defect's energies", "host": "α-quartz", "formula": "SiO2", "defect": "Sn on a site of Si paired with an interstitial O", "symbol": "Sn_Si–O_i", "method": "Plane-wave PAW DFT, in a supercell of 144 sites with one k-point away from Γ, Gaussian smearing of 0.01 eV and no symmetry, at 0 K and without vibrations, dispersion or spin–orbit coupling. Each charge starts from its own lowest site, structure and spin, which a search of many sites, rebonded shapes and random moves had found in r²SCAN and HSE06, without strain and with an older build. HSE06 relaxed the atoms to 0.005 eV/Å without strain, and to 0.01 at each strain of the series. DD-r²SCAN and r²SCAN each moved the atoms again, without strain. Each method has its own lattice and elastic constants, and its cutoff's middle is 510 eV in HSE06, 570 eV in DD-r²SCAN and 570 eV in r²SCAN. DD-r²SCAN is a dielectric-dependent global hybrid on r²SCAN, whose 41.7% of exact exchange is the inverse of r²SCAN's optical permittivity. G₀W₀ gives only the slope of the host's gap, on r²SCAN's orbitals and lattice and among 4×4×2 k-points, and warned that its gap or screening isn't converged. Each relaxed cell was searched for lower electronic states, with an open shell's net spin held. A strained one starts from the unstrained structure and magnetic order, so another form may come lower under strain. Dipoles come from the stress less the perfect supercell's, averaged over the defect's own symmetry. Charged formation energies have Kumagai and Oba's correction, with r²SCAN's static permittivity and its slope in the strain. Their dipoles take the band edge's own slope, in place of the program's estimated offset.", "known_error": "Against measurements, and as a share of their mean size, HSE06 missed the volumes of 12 dopants in Si, Ge, GaAs and diamond by 20% on average, the pressure shifts of 16 levels in Si, Ge, GaAs and InP by 19%, and the traceless dipoles of 6 defects in Si and diamond by 26%, with every clear sign right. Most of those levels' shifts are largely the band's own. No other host was checked, and so no oxide or nitride.", "definitions": "Strain and stress are positive in tension. The conventional cell's a lies along x and its b in the plane of x and y, and tensors are listed as xx, yy, zz, yz, xz and xy. The elastic dipole is minus the formation energy's slope in the strain, with the atoms' chemical potentials fixed. The relaxation volume is that energy's slope in the pressure, where 1 Å³ is 6.24 meV/GPa. It's the crystal's change of volume at a fixed number of sites. An atom's listed neighbours are only its nearest, and may leave out bonds that are over about a tenth longer. A charged defect's values depend on where its electrons go, and have the Fermi level tied to the valence band's top unless they name the conduction band. Where a strain splits either edge, dipoles and slopes take its mean, while the series takes the highest valence state and the lowest conduction one. Under biaxial strain the crystal is a film on the named plane with a free face, and under uniaxial stress a bar along the named direction with free sides, both by linear elasticity. Slopes are for the printed orientation under each equivalent plane or direction. The series takes at each sign the one that lowers the energy most, as if the defect could turn. Each charge is oriented and turned by itself, so the difference of two charges' printed slopes needn't be a level's. The values hold only for the printed form and its copies under the host's symmetry. Any form on an unlike site or along an unlike bond wasn't strained, though it can lie close in energy and have slopes of the other sign.", "notes": ["In this host relaxation volumes, and the slopes that follow from them, can depend on the supercell's size. In r²SCAN a larger supercell changed 5 of 14 tested states' relaxation volumes in this host by 12 to 26%.", "A charged state's volume from the pressure series' energies is rough in this host. A level that involves a strongly relaxed state can depend on the cell. ", "By the search it can also take the charge -2 and -1, at which it wasn't strained.", "All the methods share a supercell and k-point that needn't have the host's symmetry. Where an unpaired electron has nearly equal orbitals to choose from, that can pick one or turn the dipole."], "host_crystal": {"space_group": "P3_221", "a_b_c_Å": {"HSE06": [4.982, 4.982, 5.467], "DD-r²SCAN": [4.904, 4.904, 5.392], "r²SCAN": [4.919, 4.919, 5.416]}, "volume_per_atom_Å3": {"HSE06": 13.06, "DD-r²SCAN": 12.48, "r²SCAN": 12.61}, "bulk_modulus_GPa": {"HSE06": 32, "DD-r²SCAN": 36, "r²SCAN": 38}, "elastic_constants_in_HSE06_GPa": {"C11": 87, "C12": -3, "C13": 7, "C14": 20, "C24": -20, "C33": 94, "C44": 55, "C56": 20, "C66": 45}, "band_gap_eV": {"HSE06": 7.7, "DD-r²SCAN": 10.63, "r²SCAN": 6.61}, "gap_under_pressure_meV_per_GPa": {"HSE06": 105.0, "DD-r²SCAN": 129.0, "r²SCAN": 93.1, "G₀W₀": 77.2}, "dipole_to_add_per_unit_charge_for_the_conduction_band_in_HSE06_eV": [3.5, 3.5, 3.0, 0.0, 0.0, 0.0]}, "states": [{"charge": 2, "net_spin_μB": 2, "structure_in_HSE06": {"point_group_within_0.04_Å": "1", "in_words": "One Sn lies between the sites, with 3 O at 1.89 to 1.94 Å and 1 O at 2.13 Å. One O lies between the sites, with 1 O at 1.20 Å. A site of Si, which in the perfect crystal has 4 neighbours at a mean 1.61 Å, is empty, with 2 O at 1.73 to 1.74 Å and 2 O at 1.97 to 2.05 Å from its middle. The host's other largest moves are O by 0.47 Å, O by 0.46 Å, O by 0.45 Å and Si by 0.45 Å. The largest moments, in μB, are 1.13 on O and 0.73 on O.", "nearest_atoms_Å": ["O -0.71 -1.47 -0.84", "Sn 0.37 1.43 0.78", "O 0.37 -1.16 -1.25", "O -0.80 -0.01 1.35", "O -0.15 1.80 -0.99", "O 2.05 0.56 0.68", "O -0.40 2.74 2.27", "O 1.41 3.58 0.90", "Si 1.59 -2.44 -2.07"]}, "Bader_charges_and_volumes_in_HSE06": "Sn +2.61 e and 11.8 Å³; O +0.21 e and 12.6 Å³; the perfect host's O -1.68 e and 18.2 Å³; the perfect host's Si +3.35 e and 2.7 Å³", "elastic_dipole_eV": {"HSE06": [4.6, 2.1, 5.0, 0.4, 1.3, -4.2], "DD-r²SCAN": [4.9, 2.0, 5.6, 0.7, 2.0, -4.3], "r²SCAN": [4.8, 1.9, 5.9, 0.7, 1.7, -3.9]}, "relaxation_volume_Å3": {"HSE06": 19.3, "DD-r²SCAN": 18.0, "r²SCAN": 17.1}, "relaxation_volume_with_the_Fermi_level_at_the_conduction_band_Å3": {"HSE06": 52.9, "DD-r²SCAN": 59.4, "r²SCAN": 46.9}, "slopes_of_the_formation_energy": {"meV_per_%_of_biaxial_strain": {"(0 0 1)": {"HSE06": -60, "DD-r²SCAN": -60, "r²SCAN": -54}}, "meV_per_%_of_strain_under_uniaxial_stress": {"[1 0 0]": {"HSE06": -40, "DD-r²SCAN": -40, "r²SCAN": -37}, "[1 1 0]": {"HSE06": 20, "DD-r²SCAN": 32, "r²SCAN": 29}, "[0 1 0]": {"HSE06": -65, "DD-r²SCAN": -69, "r²SCAN": -60}}}}, {"charge": 1, "net_spin_μB": 1, "structure_in_HSE06": {"point_group_within_0.04_Å": "1", "in_words": "One Sn lies between the sites, with 3 O at 1.88 to 1.91 Å and 2 O at 2.21 to 2.27 Å. One O lies between the sites, with 1 O at 1.30 Å. One O lies between the sites, with 1 Si at 1.62 Å and 1 Sn at 1.89 Å. A site of Si, which in the perfect crystal has 4 neighbours at a mean 1.61 Å, is empty, with 2 O at 1.82 to 1.86 Å and 1 O at 2.23 Å from its middle. A site of O, which in the perfect crystal has 2 neighbours at a mean 1.61 Å, is empty, with 1 Si at 1.91 Å from its middle. The host's other largest moves are O by 0.67 Å, O by 0.65 Å, O by 0.41 Å and O by 0.40 Å. The largest moments, in μB, are 0.55 on O and 0.39 on O.", "nearest_atoms_Å": ["O -0.12 -0.80 -1.12", "Sn -0.86 0.71 0.33", "O 0.98 0.60 0.74", "O -0.90 -1.72 -1.60", "Si 1.82 -0.44 1.65", "O -2.00 -0.65 1.02", "O -1.35 1.73 -1.17", "O -1.48 2.26 1.86", "O 2.12 0.38 2.99", "O -1.68 2.56 -3.58", "O 3.94 1.17 4.56"]}, "Bader_charges_and_volumes_in_HSE06": "Sn +2.61 e and 11.5 Å³; O -0.29 e and 12.8 Å³; O -1.45 e and 16.2 Å³", "elastic_dipole_eV": {"HSE06": [7.3, 1.8, 4.5, -1.0, 3.2, -5.4], "DD-r²SCAN": [8.4, 3.0, 5.6, -0.5, 3.4, -5.6], "r²SCAN": [8.2, 3.8, 5.8, -0.5, 2.7, -5.2]}, "relaxation_volume_Å3": {"HSE06": 22.7, "DD-r²SCAN": 25.2, "r²SCAN": 24.9}, "relaxation_volume_with_the_Fermi_level_at_the_conduction_band_Å3": {"HSE06": 39.5, "DD-r²SCAN": 45.9, "r²SCAN": 39.8}, "slopes_of_the_formation_energy": {"meV_per_%_of_biaxial_strain": {"(0 0 1)": {"HSE06": -84, "DD-r²SCAN": -105, "r²SCAN": -106}}, "meV_per_%_of_strain_under_uniaxial_stress": {"[1 0 0]": {"HSE06": -72, "DD-r²SCAN": -77, "r²SCAN": -72}, "[1 1 0]": {"HSE06": 35, "DD-r²SCAN": 39, "r²SCAN": 30}, "[0 1 0]": {"HSE06": -83, "DD-r²SCAN": -96, "r²SCAN": -91}}}}, {"charge": 0, "net_spin_μB": 0, "structure_in_HSE06": {"point_group_within_0.1_Å": "1", "in_words": "One Sn has 4 O at 1.91 to 1.95 Å, and lies 0.19 Å from a site of Si, which in the perfect crystal has 4 neighbours at a mean 1.61 Å. One O lies between the sites, with 1 O at 1.47 Å and 1 Si at 1.65 Å. One O lies between the sites, with 1 O at 1.47 Å and 1 Sn at 1.95 Å. A site of O, which in the perfect crystal has 2 neighbours at a mean 1.61 Å, is empty, with 1 Sn at 1.75 Å and 1 Si at 1.98 Å from its middle. The host's other largest moves are O by 0.57 Å, O by 0.52 Å, O by 0.40 Å and Si by 0.38 Å.", "nearest_atoms_Å": ["Sn -1.38 -0.28 -0.53", "O 0.54 0.57 0.80", "O 0.57 -0.21 -0.44", "Si 1.45 -0.44 1.74", "O -1.92 1.47 -1.04", "O -1.47 -1.70 -1.82", "O -2.35 -0.81 1.02", "O 1.61 0.49 3.03"]}, "Bader_charges_and_volumes_in_HSE06": "Sn +2.60 e and 12.3 Å³; O -0.88 e and 14.3 Å³; O -0.65 e and 13.0 Å³", "elastic_dipole_eV": {"HSE06": [5.5, 2.7, 7.5, 2.9, 1.9, -1.2], "DD-r²SCAN": [5.4, 3.9, 8.9, 3.3, 1.6, -1.2], "r²SCAN": [5.5, 4.6, 9.4, 3.0, 1.4, -1.1]}, "relaxation_volume_Å3": {"HSE06": 25.5, "DD-r²SCAN": 26.0, "r²SCAN": 26.2}, "slopes_of_the_formation_energy": {"meV_per_%_of_biaxial_strain": {"(0 0 1)": {"HSE06": -71, "DD-r²SCAN": -78, "r²SCAN": -79}}, "meV_per_%_of_strain_under_uniaxial_stress": {"[1 0 0]": {"HSE06": -37, "DD-r²SCAN": -29, "r²SCAN": -28}, "[1 1 0]": {"HSE06": -15, "DD-r²SCAN": -18, "r²SCAN": -21}, "[0 1 0]": {"HSE06": -49, "DD-r²SCAN": -54, "r²SCAN": -51}}}}], "levels": [{"transition": "(+2/+1)", "notes": ["In r²SCAN it lies outside the gap."], "above_the_valence_band_eV": {"HSE06": 0.62, "DD-r²SCAN": 2.3, "r²SCAN": -0.17}, "growth_of_its_distance_from_the_valence_band_meV_per_GPa": {"HSE06": 21, "DD-r²SCAN": 45, "r²SCAN": 49}, "growth_of_its_distance_from_the_conduction_band_meV_per_GPa": {"HSE06": 84, "DD-r²SCAN": 84, "r²SCAN": 44}}, {"transition": "(+1/0)", "above_the_valence_band_eV": {"HSE06": 1.75, "DD-r²SCAN": 3.44, "r²SCAN": 0.85}, "growth_of_its_distance_from_the_valence_band_meV_per_GPa": {"HSE06": 18, "DD-r²SCAN": 5, "r²SCAN": 8}, "growth_of_its_distance_from_the_conduction_band_meV_per_GPa": {"HSE06": 88, "DD-r²SCAN": 124, "r²SCAN": 85}}], "agreement_of_the_methods": "Each of the defect's volumes and slopes has 3 methods. Of the 21 that aren't close to zero, they agree on every sign, and their range is a median 14% of the largest size. They agree on the order of the charges' volumes.", "series_in_HSE06": {"hydrostatic_pressure": {"volume_change_%": [-1.5, 0.0, 1.5], "pressure_GPa": [0.52, 0.0, -0.45], "band_gap_eV": [7.754, 7.702, 7.649], "charge_+2": {"change_in_formation_energy_meV": [64, 0, -52], "the_same_at_the_conduction_band_meV": [167, 0, -158], "mean_distance_from_Sn_to_its_3_nearest_O_Å": [1.905, 1.906, 1.907], "mean_distance_from_O_to_its_1_nearest_O_Å": [1.198, 1.197, 1.197]}, "charge_+1": {"change_in_formation_energy_meV": [73, 0, -60], "the_same_at_the_conduction_band_meV": [125, 0, -113], "mean_distance_from_Sn_to_its_3_nearest_O_Å": [1.891, 1.891, 1.892], "mean_distance_from_O_to_its_1_nearest_O_Å": [1.304, 1.304, 1.303], "mean_distance_from_O_to_its_1_nearest_Si_Å": [1.617, 1.618, 1.618]}, "charge_0": {"change_in_formation_energy_meV": [81, 0, -72], "mean_distance_from_Sn_to_its_4_nearest_O_Å": [1.919, 1.92, 1.92], "mean_distance_from_O_to_its_1_nearest_O_Å": [1.47, 1.468, 1.466]}, "(+2/+1)_above_the_valence_band_eV": [0.625, 0.616, 0.608], "(+1/0)_above_the_valence_band_eV": [1.756, 1.748, 1.736]}, "biaxial_strain_on_(0 0 1)": {"strain_%": [-2.0, -1.0, 0.0, 1.0, 2.0], "stress_GPa": [-1.82, -0.88, 0.0, 0.78, 1.53], "volume_change_per_unit_strain": 1.85, "band_gap_eV": [7.834, 7.768, 7.702, 7.633, 7.55], "rise_of_the_valence_top_beyond_its_mean_slope_meV": [-1, -1, 0, 4, 21], "charge_+2": {"change_in_formation_energy_meV": [124, 63, 0, -55, -80], "the_same_at_the_conduction_band_meV": [387, 194, 0, -194, -385], "mean_distance_from_Sn_to_its_3_nearest_O_Å": [1.904, 1.905, 1.906, 1.907, 1.907], "mean_distance_from_O_to_its_1_nearest_O_Å": [1.197, 1.198, 1.197, 1.197, 1.197]}, "charge_+1": {"change_in_formation_energy_meV": [195, 91, 0, -72, -110], "the_same_at_the_conduction_band_meV": [327, 157, 0, -142, -262], "mean_distance_from_Sn_to_its_3_nearest_O_Å": [1.89, 1.891, 1.891, 1.892, 1.892], "mean_distance_from_O_to_its_1_nearest_O_Å": [1.305, 1.304, 1.304, 1.303, 1.302], "mean_distance_from_O_to_its_1_nearest_Si_Å": [1.615, 1.616, 1.618, 1.619, 1.62]}, "charge_0": {"change_in_formation_energy_meV": [152, 74, 0, -69, -133], "mean_distance_from_Sn_to_its_4_nearest_O_Å": [1.918, 1.919, 1.92, 1.92, 1.921], "mean_distance_from_O_to_its_1_nearest_O_Å": [1.472, 1.47, 1.468, 1.465, 1.462]}, "(+2/+1)_above_the_valence_band_eV": [0.687, 0.644, 0.616, 0.598, 0.586], "(+1/0)_above_the_valence_band_eV": [1.705, 1.731, 1.748, 1.752, 1.725]}, "uniaxial_stress_along_[1 0 0]_unless_another_is_named": {"strain_%": [-1.0, 0.0, 1.0], "stress_GPa": [-0.8, 0.0, 0.8], "volume_change_per_unit_strain": 0.89, "band_gap_eV": [7.733, 7.702, 7.657], "rise_of_the_valence_top_beyond_its_mean_slope_meV": [0, 0, 13], "charge_+2": {"direction": ["[1 1 0]", null, "[0 1 0]"], "change_in_formation_energy_meV": [-19, 0, -45], "the_same_at_the_conduction_band_meV": [42, 0, -136], "mean_distance_from_Sn_to_its_3_nearest_O_Å": [1.906, 1.906, 1.907], "mean_distance_from_O_to_its_1_nearest_O_Å": [1.197, 1.197, 1.196]}, "charge_+1": {"direction": ["[1 1 0]", null, "[0 1 0]"], "change_in_formation_energy_meV": [-31, 0, -67], "the_same_at_the_conduction_band_meV": [0, 0, -112], "mean_distance_from_Sn_to_its_3_nearest_O_Å": [1.892, 1.891, 1.892], "mean_distance_from_O_to_its_1_nearest_O_Å": [1.304, 1.304, 1.303], "mean_distance_from_O_to_its_1_nearest_Si_Å": [1.618, 1.618, 1.619]}, "charge_0": {"direction": ["[1 1 0]", null, "[0 1 0]"], "change_in_formation_energy_meV": [14, 0, -48], "mean_distance_from_Sn_to_its_4_nearest_O_Å": [1.919, 1.92, 1.92], "mean_distance_from_O_to_its_1_nearest_O_Å": [1.465, 1.468, 1.467]}, "(+2/+1)_above_the_valence_band_eV": [0.604, 0.616, 0.594], "(+1/0)_above_the_valence_band_eV": [1.793, 1.748, 1.767]}}, "run_times": ["HSE06 relaxation and search for lower states of the perfect supercell, in the DFT code (144 atoms): 24 s on one H200.", "HSE06 relaxation and search for lower states, in the DFT code, 3 runs (145 atoms): 28 to 31 s each on one H100.", "HSE06 relaxations and searches for lower states under strain of the perfect supercell, in the DFT code, 2 runs (144 atoms): 36 to 37 s each on one H100.", "HSE06 relaxations and searches for lower states under strain of the perfect supercell, in the DFT code, 2 runs (144 atoms): 38 to 68 s each on one H200.", "HSE06 relaxations and searches for lower states under strain, in the DFT code, 3 runs (145 atoms): 153 to 161 s each on one H100.", "DD-r²SCAN relaxation and search for lower states of the perfect supercell, in the DFT code (144 atoms): 47 s on one H200.", "DD-r²SCAN relaxation and search for lower states, in the DFT code, 3 runs (145 atoms): 37 to 54 s each on one H100.", "r²SCAN relaxation and search for lower states of the perfect supercell, in the DFT code (144 atoms): 97 s on 8 vCPUs (AMD EPYC).", "r²SCAN relaxation and search for lower states, in the DFT code, 3 runs (145 atoms): 188 to 324 s each on 8 vCPUs (AMD EPYC 9755)."]}